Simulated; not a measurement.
{"series": "Adsorption of water and the alcohols, ROH, on fluorinated α-Al₂O₃(1-102), with 8.2 terminal F and 8.2 bridging F per nm²", "what_changes": "the group R", "about": "These values are gathered from the members' own records, and the series may have further members that aren't given here. A pair of members is compared in the methods that have both. The methods disagree on it if two put it in opposite orders, each by more than any stated margin, and it's otherwise too close to tell if one is within that margin. Signs are counted likewise. A percentage is null where the mean size is within the margin. Agreement between methods doesn't show that they're right.", "quantities": [{"quantity": "adsorption energy, in eV", "methods_and_checks": ["Plane-wave PAW DFT, with one adsorbate in a periodic slab's cell. A learned potential proposed the poses, r²SCAN+rVV10 relaxed the best, and the other functionals took its lowest structure, which they relaxed again on metals and left as it was elsewhere, so another form may be lower in them. Each value is for the lowest structure found in which the adsorbate stays whole, counted from the clean slab and the free adsorbate, and is negative for binding. A member that reacted in every start, or in effect in its lowest structure, is missing. Reactions weren't searched for and no barrier was calculated, so a member with no remark on a lower product may be only metastable too. Members can also differ in their cell, as each one's coverage shows, and unlike surfaces in their slab's thickness and in how fully they're ended."], "members": [{"member": "H2O", "note": "0.8 per nm²; O bonded to the surface's Al at 1.85 Å, hydrogen-bonded, with 2 Al–O and 1 Al–F bonds of the slab opened; counted from a metastable form of the clean slab; its class is unchecked against measurements", "r²SCAN+rVV10": -1.96, "rev-vdW-DF2": -1.75, "RPBE-D3": -1.59, "HSE06-D3": -1.82, "ωB97M-V": -1.9}, {"member": "MeOH", "note": "0.8 per nm²; O bonded to the surface's Al at 1.83 Å, hydrogen-bonded, with 2 Al–O and 1 Al–F bonds of the slab opened; counted from a metastable form of the clean slab; its class is unchecked against measurements", "r²SCAN+rVV10": -2.21, "rev-vdW-DF2": -1.99, "RPBE-D3": -1.82, "HSE06-D3": -2.07, "ωB97M-V": -2.18}, {"member": "EtOH", "note": "0.8 per nm²; O bonded to the surface's Al at 1.83 Å, hydrogen-bonded, with 2 Al–O and 1 Al–F bonds of the slab opened; counted from a metastable form of the clean slab; its class is unchecked against measurements", "r²SCAN+rVV10": -2.35, "rev-vdW-DF2": -2.11, "RPBE-D3": -1.95, "HSE06-D3": -2.22, "ωB97M-V": -2.33}], "agreement": {"margin": 0.05, "all methods": {"on_each_member's_sign": {"agree": 3, "disagree": 0}, "on_each_pair's_order": {"agree": 3, "disagree": 0}}, "rev-vdW-DF2 against r²SCAN+rVV10": {"on_each_member's_sign": {"agree": 3, "disagree": 0}, "on_each_pair's_order": {"agree": 3, "disagree": 0}, "mean_difference": 0.223, "mean_absolute_difference_as_percent_of_the_mean_size": 10.3, "mean_absolute_difference_in_changes_between_members_as_percent_of_their_mean_size": 7.7}, "RPBE-D3 against r²SCAN+rVV10": {"on_each_member's_sign": {"agree": 3, "disagree": 0}, "on_each_pair's_order": {"agree": 3, "disagree": 0}, "mean_difference": 0.387, "mean_absolute_difference_as_percent_of_the_mean_size": 17.8, "mean_absolute_difference_in_changes_between_members_as_percent_of_their_mean_size": 7.7}, "HSE06-D3 against r²SCAN+rVV10": {"on_each_member's_sign": {"agree": 3, "disagree": 0}, "on_each_pair's_order": {"agree": 3, "disagree": 0}, "mean_difference": 0.137, "mean_absolute_difference_as_percent_of_the_mean_size": 6.3, "mean_absolute_difference_in_changes_between_members_as_percent_of_their_mean_size": 2.6}, "ωB97M-V against r²SCAN+rVV10": {"on_each_member's_sign": {"agree": 3, "disagree": 0}, "on_each_pair's_order": {"agree": 3, "disagree": 0}, "mean_difference": 0.0367, "mean_absolute_difference_as_percent_of_the_mean_size": 1.7, "mean_absolute_difference_in_changes_between_members_as_percent_of_their_mean_size": 10.3}}}]}